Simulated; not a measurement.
{"formula": "LaYNi2", "space_group": "Pmc2_1", "property": "orbital make-up of the electronic states", "method": {"name": "r²SCAN, with Löwdin's projections of the states", "program": "our DFT code", "known_error": "In our tests on 61 crystals, our DFT code and VASP agreed within 0.05 eV on a centre and 1 point on a share nine times in ten, but another choice of orbitals often changes a share by 10 to 60% of itself, and typically moves a centre by 0.1 eV, or by 0.3 for an early metal's d and 0.7 for a metal's p."}, "notes": ["Our DFT code projects the states on free atoms' orbitals, made orthogonal by Löwdin's method, and our own script averages over energy, so counts and shares are approximate.", "A shell's centre is the mean energy of the middle 80% of its filled states, over all its element's atoms, and its marks are the means around their 10% and 90% points. Its count includes its share of the bonds, so a formally empty shell has one too.", "Energies are from the Fermi level, and states are counted down to −12 eV, or −17 for La 5d and Y 4d. A shell may have gaps between its marks, so its centre is a mean and needn't be a level. Weight in a distant band can pull a mark far out, and the centre too.", "Densities of states are of both spins, and are converged to about 5%, except beside narrow peaks and in dips. Those at the Fermi level are averaged over about 0.1 eV, so beside a steep edge they take in its tail.", "The rest of the states lies in shells that aren't named, such as most elements' outer s, or in no orbital, as between the atoms. Most metals' empty p shells aren't projected on, so their neighbours' counts and shares take in part of that weight.", "The d shells of La and Y are wide enough to take in part of the neighbours' states, so their weight in the filled states and at the Fermi level can be too high.", "The f shell of La is empty in the free atom, so its count is mixed in from other states, and its weight in the filled states and at the Fermi level depends much on the projection."], "structure": {"cell": {"a": 4.372, "b": 5.444, "c": 7.133}, "sites": [["La", "2a", 0, 0.1204, 0], ["Y", "2b", 0.5, 0.3834, 0.363], ["Ni", "2a", 0, 0.3839, 0.6414], ["Ni", "2b", 0.5, 0.1364, 0.7156]], "relaxed_in": "r²SCAN", "starting_structure": "a guess, made by putting other elements into another crystal's structure, and relaxing or resizing it with learned potentials"}, "values": {"filled_shells": {"La 5d": {"electrons_per_atom": 2.5, "centre_eV": -2.03, "lower_mark_eV": -3.6, "upper_mark_eV": -0.3}, "La 4f": {"electrons_per_atom": 0.2, "centre_eV": -1.5, "lower_mark_eV": -2.6, "upper_mark_eV": -0.3}, "Y 4d": {"electrons_per_atom": 2.0, "centre_eV": -1.9, "lower_mark_eV": -3.7, "upper_mark_eV": -0.3}, "Ni 3d": {"electrons_per_atom": 8.9, "centre_eV": -1.77, "lower_mark_eV": -2.6, "upper_mark_eV": -1.1}}, "states_at_the_fermi_level_per_eV_per_atom": 0.66, "mean_states_per_eV_per_atom_in_ranges_from_the_fermi_level": {"−1.5 to 0 eV": 1.51, "−0.3 to 0 eV": 0.65, "0 to 0.3 eV": 0.84, "0 to 1.5 eV": 0.95}, "shares_at_the_fermi_level_percent": {"Y 4d": 28, "La 5d": 28, "Ni 3d": 21, "La 4f": 3, "the rest": 21}, "states_at_the_fermi_level_per_eV_per_atom_of_its_element": {"La 5d": 0.73, "La 4f": 0.081, "Y 4d": 0.73, "Ni 3d": 0.27}}, "ground_state": {"method": "r²SCAN", "program": "our DFT code", "energy_above_hull_meV_per_atom": 21, "magnetic_order": "none"}, "notes_on_the_results": {"notes": ["Within 1.5 eV of the Fermi level the density of states, per eV and atom and averaged over about 0.1 eV, is highest (3.64) at −1.25 eV. It stays above half of that from −2.58 to −1.02 eV, which reaches beyond those 1.5 eV. Within 1.5 eV of the Fermi level it is lowest (0.43) at −0.75 eV."]}, "run_times": {"this_property": ["Our DFT code, r²SCAN single point with density of states (8 atoms, 280 k-points, 1,620-point k-mesh for the density of states): 44 s on 16 vCPUs (AMD EPYC)."]}}